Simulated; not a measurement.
{"formula": "SrAg2P4O12", "space_group": "P4/nbm", "property": "band gap", "method": {"name": "HSE06, without phonons or spin–orbit coupling, but for the values that name the coupling", "program": "dft"}, "values": {"band_gap_eV": 4.61, "gap_type": "indirect, but nearly direct", "valence_top_at": "Z", "conduction_bottom_at": "Γ", "least_direct_gap_eV": 4.64, "least_direct_gap_at": "Γ", "band_gap_with_spin_orbit_eV": 4.57}, "structure": {"origin_choice": 2, "cell": {"a": 9.918, "c": 5.122}, "sites": [["Ag", "4e", 0, 0, 0], ["Sr", "2a", 0.25, 0.25, 0], ["P", "8l", 0.5374, 0.25, 0.5], ["O", "8m", 0.1397, 0.8603, 0.3799], ["O", "16n", 0.0378, 0.1929, 0.2744]], "relaxed_in": "r²SCAN", "starting_structure": "a guess, made by putting other elements into another crystal's structure, and relaxing or resizing it with learned potentials"}, "ground_state": {"method": "r²SCAN", "program": "dft", "energy_above_hull_meV_per_atom": 0, "band_gap_eV": 3.23, "magnetic_order": "none"}, "notes_on_the_results": {"notes": ["The gap with spin–orbit coupling is HSE06's, less the 0.04 eV that the coupling takes from the gap in r²SCAN on this structure."], "on_the_method": {"known_error": "In our tests on crystals other than halides to which it gave 4 to 6 eV, HSE06 missed 14 measured band gaps by 0.4 eV on average, nearly always too narrow, and 28 edges of absorption by as much, either way."}}, "run_times": {"this_property": ["HSE06 single point with band energies (38 atoms, 12 k-points, bands at 4 k-points): 52 s on 16 vCPUs (AMD EPYC).", "r²SCAN+SOC single point with band energies (38 atoms, 24 k-points, with a search for the band edges over many further k-points): 51 s on 16 vCPUs (AMD EPYC).", "Together these used 27 vCPU-minutes.", "Of these, the runs added for a study of the band edges with spin–orbit coupling (methods run: r²SCAN+SOC) used 14 vCPU-minutes.", "A calculation may also rest on runs that weren't added for it."]}}